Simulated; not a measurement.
{"title": "Ordered monolayers of R–SH (R = 12,12,12-trifluorododecyl) on bare monoclinic ZrO₂(-111)", "method": "Plane-wave PAW DFT in VASP 6.6.1, at 0 K with no vibrations. rev-vdW-DF2 relaxed the structures, and r²SCAN+rVV10, optB88-vdW and BEEF-vdW are single points on those. The three vdW-DFs use VASP's recommended PAW datasets at 500 eV, and r²SCAN+rVV10 harder ones at 600 eV. The single points have real-space projectors, a dipole correction and on a metal a finer mesh of k-points than the relaxations. Smearing is Gaussian, of 0.15 eV on a metal and otherwise 0.03, and energies are extrapolated to none. At each density, rigid molecules with extended chains were packed from random starts, the learned potential PET-MAD-S with D3 relaxed and varied the best of those, and DFT relaxed the lowest few. The free molecule is the lowest of up to four conformers, with its chain extended. A second search on the potential began from the lowest arrangements of the heads and their protons that it had found with ethyl tails. Where a layer seemed to lie too high it had a further start, which was built from a like layer with another tail or on a like face, or came from a longer search on the potential.", "known_errors": "This kind of calculation missed our marks against measured monolayers, each of which was compared at its measured density, or else at the one with the lowest energy per molecule. For 33 layers the change of work function was off by 0.5 to 0.6 eV (69 to 87%, by the functional), mostly too negative, which is about as poor as guessing one value. Only 8 of those were measured from a clean face, and there rev-vdW-DF2 was off by 0.4 eV (56%). The tilts of 22 were off by 23° (109%), mostly too large. The thicknesses of 13 were off by 18%, and the densities of 18 by 19%, both mostly too small. The energies are unchecked. A second, harder search of 55 random layers found a packing over 0.1 eV lower for 3 of them, by up to 0.3 eV (16%). It moved their changes of work function, which depend strongly on the packing, by about 0.14 eV (12%) on average, and by up to 1.6 eV. Finer k-points moved 16 layers' energies by at most 0.02 eV (0.3% on average). The layer is a perfect crystal with at most three molecules in its cell, on a flat face. So small a cell can space the heads unevenly, which overstates a layer's crowding. A real layer has disordered chains, domains and pinholes, and may rebuild the face, as thiolates do on Cu, Ag and Au by binding adatoms. The search started from the stated form of the head, with acidic protons free to move, so another form may be lower. No barrier to forming the layer, or to its falling apart, was calculated. The energies leave out the entropy that a gas loses on binding, and any solvent, so they don't by themselves say which density forms. ", "face": {"name": "bare monoclinic ZrO₂(-111)", "made": "The slab was cut from the bulk crystal, with 3 trilayers, of which the lowest is held. Its back is bare and relaxed. It keeps the lattice constants of r²SCAN+rVV10, and was relaxed again in each layer's own cell."}, "molecule": {"formula": "C₁₂H₂₃F₃S", "smiles": "SCCCCCCCCCCCC(F)(F)F", "R": "12,12,12-trifluorododecyl"}, "equation": "R–SH → RS* + H*", "notation": "* marks what is on the face, and a negative energy is downhill from the clean face and the gas. The H* is on one of the face's anions. A tilt is from the face's normal, and the thickness runs from the clean face's highest atom to each molecule's highest, both other than H, and is averaged over the cell's molecules. The change of work function is that of the vacuum level over the face, against that under the slab. It leaves out band bending.", "layers": [{"molecules_per_nm²": 4.51, "area_per_molecule_Å²": 22.2, "molecules_in_the_cell": 2, "k_points": "3×3", "energy_of_the_equation_per_molecule_eV": {"rev-vdW-DF2": -1.79, "r²SCAN+rVV10": -2.02, "optB88-vdW": -2.29, "BEEF-vdW": -1.05}, "energy_per_area_in_rev-vdW-DF2_eV_per_nm²": -8.1, "change_of_work_function_eV": {"rev-vdW-DF2": 0.86, "r²SCAN+rVV10": 0.92, "optB88-vdW": 0.88, "BEEF-vdW": 0.97}, "tilt_of_each_tail_degrees": [40, 42], "thickness_Å": 14.1, "gauche_bonds_within_the_cell's_tails": 0, "each_molecule's_bonds_to_the_face_Å": ["S–Zr 2.90", "S–Zr 2.65, S–Zr 3.17"], "packings_relaxed_with_the_potential": 475, "DFT's_other_packings_above_it_eV_per_molecule": [0.02, 0.04, 0.08], "notes_on_the_results": {"doubts": ["Protons moved as it relaxed. In each cell the molecules have given 1 to the face, where by the equation they give 2. The values are of the relaxed structure."]}}, {"molecules_per_nm²": 2.25, "area_per_molecule_Å²": 44.3, "molecules_in_the_cell": 1, "k_points": "3×3", "energy_of_the_equation_per_molecule_eV": {"rev-vdW-DF2": -2.43, "r²SCAN+rVV10": -2.66, "optB88-vdW": -2.88, "BEEF-vdW": -1.87}, "energy_per_area_in_rev-vdW-DF2_eV_per_nm²": -5.5, "change_of_work_function_eV": {"rev-vdW-DF2": -0.34, "r²SCAN+rVV10": -0.29, "optB88-vdW": -0.33, "BEEF-vdW": -0.26}, "tilt_of_each_tail_degrees": [66], "thickness_Å": 8.5, "gauche_bonds_within_the_cell's_tails": 0, "each_molecule's_bonds_to_the_face_Å": ["S–Zr 2.65, S–Zr 2.86"], "packings_relaxed_with_the_potential": 222, "DFT's_other_packings_above_it_eV_per_molecule": [0.12]}], "between_the_densities": {"molecules_per_nm²_with_the_lowest_energy_per_molecule": {"rev-vdW-DF2": 2.25, "r²SCAN+rVV10": 2.25, "optB88-vdW": 2.25, "BEEF-vdW": 2.25}, "one_density_is_within_0.05_eV_of_the_lowest_in_every_method": true, "energy_of_each_added_molecule_eV": {"from 2.25 to 4.51 per nm²": {"rev-vdW-DF2": -1.2, "r²SCAN+rVV10": -1.4, "optB88-vdW": -1.7, "BEEF-vdW": -0.2}}, "note": "An added molecule's energy is a small difference between two layers, which magnifies their errors several times."}, "structure_of_one_layer": {"molecules_per_nm²": 4.51, "cell_Å": [[6.32, 3.705, 0.0], [-5.65, 3.705, 0.0], [0.0, 0.0, 48.0]], "atoms_Å": ["O -3.97 3.23 1.00 held", "O 5.03 4.15 1.45 held", "O -1.21 4.24 1.54 held", "Zr -2.44 2.35 1.90 held", "O 2.58 4.36 1.93 held", "Zr 3.83 2.60 2.15 held", "Zr 0.66 3.83 2.43 held", "O 1.80 2.03 2.14 held", "Zr 0.59 0.35 2.43 held", "O 0.23 5.85 2.95 held", "O -0.56 2.26 3.15 held", "O -3.38 3.10 3.50 held", "O 3.77 2.95 4.15", "O 1.05 3.93 4.54", "O 0.24 0.30 4.76", "Zr -0.11 5.78 5.07", "O -1.40 4.17 5.23", "Zr -0.28 2.31 5.33", "Zr -3.36 3.57 5.50", "O -2.24 1.72 5.59", "Zr 2.81 3.83 5.80", "O 1.79 1.87 6.08", "O 1.64 5.69 6.36", "O 4.56 2.92 6.70", "O -0.24 2.77 7.37", "O -3.06 3.66 7.66", "O 2.40 3.72 7.91", "Zr 1.48 1.76 8.25", "O 0.24 0.15 8.71", "Zr 2.05 5.75 8.46", "Zr 4.53 3.28 8.73", "O 0.14 5.15 8.99", "Zr -1.30 3.61 8.97", "O -2.26 1.59 8.97", "O -2.38 5.44 9.31", "O 0.39 2.60 9.95", "S -1.89 -0.28 11.63", "C -3.69 -0.16 12.01", "C -3.93 0.20 13.47", "C -5.42 0.33 13.84", "C -5.63 0.59 15.34", "C -7.09 0.69 15.77", "C -7.28 0.89 17.28", "C -8.74 0.97 17.73", "C -8.91 1.10 19.24", "C -10.36 1.19 19.72", "C -10.49 1.27 21.24", "C -11.94 1.38 21.70", "C -12.12 1.42 23.20", "F -13.43 1.53 23.55", "F -11.63 0.30 23.82", "F -11.46 2.48 23.79", "H -4.13 -1.12 11.73", "H -4.12 0.60 11.34", "H -3.41 1.15 13.70", "H -3.45 -0.56 14.12", "H -5.88 1.13 13.24", "H -5.95 -0.60 13.55", "H -5.13 -0.21 15.92", "H -5.10 1.53 15.62", "H -7.63 -0.23 15.45", "H -7.59 1.52 15.22", "H -6.79 0.05 17.81", "H -6.74 1.80 17.60", "H -9.23 1.83 17.23", "H -9.29 0.08 17.37", "H -8.42 0.23 19.73", "H -8.35 1.98 19.60", "H -10.93 0.32 19.34", "H -10.84 2.08 19.26", "H -10.03 0.38 21.70", "H -9.91 2.12 21.62", "H -12.41 2.30 21.30", "H -12.54 0.54 21.33", "S 2.93 -0.78 11.09", "C 2.79 0.14 12.66", "C 1.34 0.27 13.10", "C 1.17 0.53 14.59", "C -0.29 0.61 15.00", "C -0.50 0.79 16.50", "C -1.97 0.87 16.88", "C -2.19 1.02 18.39", "C -3.66 1.11 18.77", "C -3.86 1.21 20.28", "C -5.33 1.31 20.69", "C -5.46 1.39 22.21", "C -6.88 1.50 22.70", "F -6.97 1.57 24.05", "F -7.52 2.62 22.20", "F -7.66 0.44 22.30", "H 3.32 1.10 12.60", "H 3.35 -0.47 13.40", "H 0.80 -0.66 12.84", "H 0.85 1.07 12.52", "H 1.67 -0.28 15.15", "H 1.70 1.46 14.88", "H -0.79 1.43 14.45", "H -0.81 -0.31 14.66", "H 0.03 1.71 16.84", "H -0.01 -0.04 17.04", "H -2.45 1.72 16.36", "H -2.49 -0.04 16.52", "H -1.72 0.16 18.91", "H -1.65 1.92 18.75", "H -4.12 1.98 18.27", "H -4.20 0.22 18.39", "H -3.31 2.09 20.67", "H -3.41 0.33 20.77", "H -5.79 2.20 20.22", "H -5.89 0.44 20.30", "H -5.03 0.50 22.68", "H -4.92 2.26 22.61", "H -1.82 1.13 11.60", "H 0.11 1.90 10.57"]}, "run_times": ["rev-vdW-DF2 relaxation of a molecule in VASP, with the learned potential PET-MAD-S choosing the steps, 2 runs (39 atoms): 361 to 436 s each on 32 vCPUs (AMD EPYC).", "single points of a molecule in VASP, in rev-vdW-DF2, optB88-vdW, BEEF-vdW (39 atoms): 687 s on 32 vCPUs (AMD EPYC).", "single points of a molecule in VASP, in r²SCAN+rVV10 (39 atoms): 349 s on 32 vCPUs (AMD EPYC).", "search over packings with the learned potential PET-MAD-S and D3, 7 runs (54 to 114 atoms): 381 to 1,720 s each on 32 vCPUs (AMD EPYC, Intel Xeon).", "rev-vdW-DF2 relaxation in VASP, with the learned potential PET-MAD-S choosing the steps, 6 runs (75 to 114 atoms): 598 to 1,246 s each on 32 vCPUs (AMD EPYC, Intel Xeon).", "rev-vdW-DF2 relaxation in VASP, with the learned potential PET-MAD-S choosing the steps, 3 runs (36 atoms): 939 to 1,295 s each on 16 vCPUs (AMD EPYC, Intel Xeon).", "single points in VASP, in rev-vdW-DF2, optB88-vdW, BEEF-vdW, 2 runs (75 to 114 atoms): 667 to 971 s each on 32 vCPUs (AMD EPYC).", "single points in VASP, in r²SCAN+rVV10, 3 runs (36 to 114 atoms): 1,068 to 1,868 s each on 32 vCPUs (AMD EPYC, Intel Xeon).", "single points in VASP, in rev-vdW-DF2, with spin, 2 runs (75 to 114 atoms): 575 to 729 s each on 32 vCPUs (AMD EPYC).", "single points in VASP, in rev-vdW-DF2, optB88-vdW, BEEF-vdW (36 atoms): 792 s on 16 vCPUs (AMD EPYC).", "search over packings with the learned potential PET-MAD-S and D3, 6 runs (45 to 75 atoms): 152 to 426 s each on 16 vCPUs (AMD EPYC, Intel Xeon)."]}